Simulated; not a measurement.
{"formula": "RaMg2H6", "space_group": "P4/mmm", "property": "band gap", "method": {"name": "HSE06, without phonons or spin–orbit coupling, but for the values that name the coupling", "program": "dft", "known_error": "In our tests on 150 semiconductors to which it gave 1 to 4 eV, HSE06 missed the measured gap by 0.3 eV on average, and was up to about 1 eV too narrow in ionic ones."}, "notes": ["The change that spin–orbit coupling makes to the gap is from HSE06 made self-consistent with it.", "The remaining notes are on the crystal's structure and ground state.", "Nearly all the compounds of Ra from which the hull is built are copies of like elements' compounds, so a missing competing phase is likelier than usual."], "values": {"band_gap_eV": 3.26, "gap_type": "indirect", "valence_top_at": "Γ", "conduction_bottom_at": "M", "least_direct_gap_eV": 4.12, "least_direct_gap_at": "X", "band_gap_with_spin_orbit_eV": 3.26, "least_direct_gap_with_spin_orbit_eV": 4.13}, "structure": {"cell": {"a": 3.929, "c": 8.461}, "sites": [["Ra", "1a", 0, 0, 0], ["Mg", "2h", 0.5, 0.5, 0.2878], ["H", "1c", 0.5, 0.5, 0], ["H", "1d", 0.5, 0.5, 0.5], ["H", "4i", 0, 0.5, 0.2324]], "relaxed_in": "r²SCAN", "starting_structure": "a guess, made by putting other elements into another crystal's structure, with its cell estimated from like compounds, by learned potentials and a fit to DFT's volumes"}, "ground_state": {"method": "r²SCAN", "program": "dft", "energy_above_hull_meV_per_atom": 53, "band_gap_eV": 2.91, "band_gap_with_spin_orbit_eV": 2.92, "magnetic_order": "none"}, "run_times": {"this_property": ["HSE06 single point (9 atoms, 64 k-points): 9 s on 16 vCPUs (Intel Xeon).", "HSE06 single point with band energies (9 atoms, 36 k-points, bands at 1 k-point): 6 s on 16 vCPUs (Intel Xeon).", "HSE06+SOC single point with band energies (9 atoms, 36 k-points, bands at 1 k-point): 2.2 min on 16 vCPUs (Intel Xeon).", "Together these used 39 vCPU-minutes."]}}